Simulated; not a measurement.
{"material": "P-6m2 WN(10-12) on P6₃cm YInO₃(10-10)", "family": "metals on semiconductors and insulators", "design": {"substrate": "YInO3", "film": "WN", "fit": 1}, "method": "One abrupt interface between two stoichiometric slabs in vacuum, at 0 K, with the film strained to the substrate. Indices are on the axes of each space group's standard setting. Each crystal was relaxed beforehand in r²SCAN+rVV10 in VASP. The learned potential PET-MAD ranked its faces and endings, and with D3 chose the arrangement, and but for magnetic metals and some other magnets set the film's thinning and inner displacements and each slab's far face, which DFT holds as they are. r²SCAN+rVV10 in our DFT code (PAW, 480 eV, dipole correction) relaxed up to 6 Å on each side of the interface, and the same atoms of each slab alone, for up to three pairs of endings. The values are those of the pair with the highest work of separation less the cost of its two cuts, which is the potential's less what the bare slabs gain in DFT. Band edges are those of the unstrained bulk crystals in HSE06, plus any spin–orbit shift from r²SCAN in VASP, lined up by the atoms' potentials in each slab's middle, and followed to the interface along any field there.", "check_against_measurements": {"summary": "The barriers were compared with published measurements on 249 pairs, whatever face was measured and with a pair's two barriers related by its measured gap, and were 0.45 eV off for electrons and 0.53 for holes (root mean square), with the largest misses on wide gaps. Their differences between two substrates under one metal beat predicting none, though for electrons only narrowly without the gaps of over 5 eV, but those between two metals on one substrate didn't: they were 0.44 eV off against 0.38, though 70% of those measured at 0.2 eV or more had the right sign. The works were compared with those of 62 pairs, mostly from liquid drops on ceramics or glass and then raised by 28% (the median by which the solid metals' calculated surface energies exceed their liquids' measured surface tensions), and were 0.76 J/m² too high on average, most of all on nitrides, SiC and diamond, and their differences were worse than predicting none (1.04 against 0.54 J/m²). The dipole is unchecked. Where two metals' barriers were calculated to differ by 0.65 eV or more, the measured difference was typically a third of that, so a ranking of metals is the calculation's, and may not hold in real contacts. The 25 electron barriers that were calculated at 0.6 eV or less, with 1.5 eV or more for holes, were 0.5 eV too low on average. About a fifth of the library was added after this comparison: most of its magnets, ordered alloys and semimetals, every crystal of over 24 atoms, and those with Pr, Nd or a noble gas. Eleven electron barriers with those metals, seven of them Cr's, were then 0.77 eV off, or 0.43 without Cr on BN, which was 2.2 eV too low. Three more were stopped unfinished.", "properties": {"electron barrier": {"bar": "missed, with an error in a change of substrate of 0.63 eV, against a bar of 0.40 and 1.31 for predicting no change", "least_change_taken_as_resolved": "0.65 eV"}, "hole barrier": {"bar": "missed, with an error in a change of substrate of 0.80 eV, against a bar of 0.40 and 1.71 for predicting no change", "least_change_taken_as_resolved": "0.8 eV"}}, "failed": {"a barrier's change between two metals on one substrate": "an error of 0.44 eV, against a bar of 0.40 and 0.38 for predicting no change", "work of separation": "an error in a change of 1.04 J/m², against a bar of 0.45 and 0.54 for predicting no change"}}, "known_limit": "Against measurements of liquid metals on crystals with a gap, this method's works of separation did worse than predicting no change. They are those of ideal, clean faces, and can be many times the measured ones, above all on diamond, SiC and nitrides.", "warnings": ["Only those faces of YInO₃ that have small cells were tried, so it may have one of lower energy.", "Nothing tests how far the two crystals would react in time, or whether this interface could be grown. Other faces, endings or oxygen contents can give very different values."], "caution": "Some of these results are doubtful; see the notes after them.", "substrate": {"formula": "YInO3", "space_group": "P6_3cm", "lattice_lengths_A": [6.275, 6.275, 12.263], "face": "(10-10)", "cells_in_the_ending": 1, "outer_planes_before_relaxing": "Y₂In₂O₆, Y₂In₂O₄ at 1.8 Å, O₂ at 2.0 Å", "on_the_relaxed_bare_face": "each element's outermost atom lies at a depth of 0.0 Å for O, 0.1 Å for In and 0.3 Å for Y", "hse06_gap_eV": 3.57, "r2scan_rvv10_gap_without_spin_orbit_coupling_eV": 2.59, "spin_orbit_coupling_included": true, "bare_ionisation_energy_eV": 6.43, "bare_electron_affinity_eV": 2.85}, "film": {"formula": "WN", "space_group": "P-6m2", "lattice_lengths_A": [2.845, 2.845, 2.888], "face": "(10-12)", "cells_in_the_ending": 1, "outer_planes_before_relaxing": "W, N at 0.8 Å, W at 1.2 Å, N at 2.1 Å", "on_the_relaxed_bare_face": "each element's outermost atom lies at a depth of 0.0 Å for W and 0.7 Å for N", "note": "The lattice lengths are the unstrained crystal's, and the bare levels the strained film's.", "bare_work_function_eV": 4.5}, "fit": "5 cells of WN(10-12) on 1 of YInO₃(10-10), with [4-2-2-3] along [1-210], in 77.0 Å² and 220 atoms; the film is strained by −1.6% and −3.7% in the plane and +2.8% along its normal", "values": {"electron_barrier_eV": 0.07, "hole_barrier_eV": 3.51, "work_of_separation_J_per_m2": 2.87, "shortest_distance_across_A": 1.84, "interface_dipole_eV": 1.58}, "standard_errors": {"electron_barrier_eV": 0.2, "hole_barrier_eV": 0.2, "interface_dipole_eV": 0.2}, "definitions": {"electron_barrier_eV": "The substrate's conduction edge less the Fermi level.", "hole_barrier_eV": "The Fermi level less the substrate's valence edge.", "work_of_separation_J_per_m2": "The energy to part the interface into two relaxed slabs, with the film still strained.", "shortest_distance_across_A": "The shortest distance between an atom of the substrate and one of the film.", "interface_dipole_eV": "How far joining raises the film's levels against the substrate's, from where a common vacuum level puts them.", "standard_errors": "Rough allowances for tied endings, a field in a slab, charge in r²SCAN's bands or a semimetal's gap on the k-mesh. They aren't statistical, and leave out the method's own error."}, "search": ["the learned potential PET-MAD, with D3's dispersion, relaxed 48 placings of 3 pairs of endings, and has a work of separation of 2.74 J/m² for this one", "YInO₃ ends, before relaxing and in one cell of its face, in Y₂In₂O₆, Y₂In₂O₄ at 1.8 Å, O₂ at 2.0 Å", "WN ends, before relaxing and in one cell of its face, in W, N at 0.8 Å, W at 1.2 Å, N at 2.1 Å"], "other_endings": ["in the same DFT with YInO₃ ending in Y₂In₂O₄, O₂ at 0.3 Å, Y₂In₂O₆ at 2.0 Å, which ranks 0.36 J/m² behind: electron barrier 0.00 eV, hole barrier 3.58 eV, dipole +1.61 eV and work of separation 2.51 J/m², with a bare ionisation energy of 6.46 eV for YInO₃ and W–O nearest across (its joined cell's furthest atom, of In, moved 2.19 Å; less sure, for charge in r²SCAN's own bands, a negative barrier, a rearranged joined cell and the start of a reaction or of mixing)", "in the same DFT with YInO₃ ending in Y₂In₂O₄, O₂ at 0.3 Å, Y₂In₂O₄ at 1.9 Å, O₂ at 2.1 Å, which ranks 0.41 J/m² behind: electron barrier 0.28 eV, hole barrier 3.30 eV, dipole +1.36 eV and work of separation 2.46 J/m², with a bare ionisation energy of 6.43 eV for YInO₃ and W–O nearest across (its joined cell's furthest atom, of In, moved 1.99 Å; less sure, for charge in r²SCAN's own bands, a rearranged joined cell and the start of a reaction or of mixing)"], "bonding": "shortest distance across 1.84 Å (W–O, the film's atom first); contacts within 1.17 times their covalent radii and 0.7 Å of both atoms' shortest: W–O 6.5 per nm² at 1.84–1.99 Å, W–In 2.6 per nm² at 2.63–3.24 Å, W–Y 1.3 per nm² at 3.72 Å", "structure": {"cell_A": [[6.275, 0.0, 0.0], [0.0, 12.263, 0.0], [0.0, 0.0, 48.0]], "symbols": "O O Y Y In In O O O O O O Y Y In In O O O O Y Y In In O O O O O O O O Y Y In In O O O O O O Y Y In In O O O O Y Y In In O O O O O O O O Y Y In In O O O O O O Y Y In In O O O O Y Y In In O O O O O O O O Y Y In In O O O O O O Y Y In In O O O O Y Y In In O O O O O O N W N W N W N W N W N W N W N W N W N W N W N W N W N W N W N W N W N W N W N W N W N W N W N W N W N W N W N W N W N W N W N W N W N W N W N W N W N W N W N W N W N W N W N W N W N W N W N W N W N W", "substrate_atoms": 120, "positions_from_the_learned_potential_A": [[1.05, 11.01, 6.73], [5.23, 4.88, 6.73], [3.15, 11.76, 7.04], [3.13, 5.63, 7.04], [1.31, 9.0, 6.95], [4.97, 2.86, 6.95], [3.36, 9.47, 6.8], [2.92, 3.33, 6.8], [1.33, 6.98, 6.99], [4.95, 0.85, 6.99], [2.01, 0.74, 8.48], [4.27, 6.88, 8.48], [6.27, 5.75, 8.59], [0.01, 11.88, 8.59], [2.02, 2.84, 8.6], [4.25, 8.97, 8.6], [6.24, 3.19, 8.66], [0.04, 9.32, 8.66], [2.15, 4.98, 8.86], [4.13, 11.11, 8.86], [3.14, 0.08, 10.49], [3.13, 6.21, 10.49], [1.07, 9.02, 10.47], [5.21, 2.88, 10.47], [3.18, 8.62, 10.43], [3.1, 2.49, 10.43], [1.22, 11.11, 10.44], [5.06, 4.98, 10.44], [0.87, 6.94, 10.46], [5.41, 0.81, 10.46], [4.1, 11.11, 12.12], [2.18, 4.98, 12.12], [6.28, 11.89, 12.27], [6.28, 5.76, 12.27], [4.18, 9.01, 12.27], [2.09, 2.88, 12.27], [6.28, 9.36, 12.27], [6.28, 3.23, 12.27], [4.28, 6.93, 12.43], [2.0, 0.8, 12.43], [5.14, 0.8, 13.92], [1.14, 6.93, 13.92], [3.14, 5.76, 14.08], [3.14, 11.89, 14.08], [5.23, 2.88, 14.08], [1.05, 9.01, 14.08], [3.14, 3.23, 14.08], [3.14, 9.36, 14.08], [5.32, 4.98, 14.23], [0.96, 11.11, 14.23], [6.28, 0.06, 15.89], [6.28, 6.19, 15.89], [4.18, 9.01, 15.89], [2.09, 2.88, 15.89], [6.28, 8.61, 15.89], [6.28, 2.48, 15.89], [4.36, 11.11, 15.89], [1.92, 4.98, 15.89], [4.0, 6.93, 15.89], [2.28, 0.8, 15.89], [0.96, 11.11, 17.55], [5.32, 4.98, 17.55], [3.14, 11.89, 17.7], [3.14, 5.76, 17.7], [1.05, 9.01, 17.7], [5.23, 2.88, 17.7], [3.14, 9.36, 17.7], [3.14, 3.23, 17.7], [1.14, 6.93, 17.86], [5.14, 0.8, 17.86], [2.0, 0.8, 19.36], [4.28, 6.93, 19.36], [0.0, 5.76, 19.52], [0.0, 11.89, 19.52], [2.09, 2.88, 19.51], [4.18, 9.01, 19.51], [0.0, 3.23, 19.52], [0.0, 9.36, 19.52], [2.18, 4.98, 19.67], [4.1, 11.11, 19.67], [3.14, 0.06, 21.33], [3.14, 6.19, 21.33], [1.05, 9.01, 21.33], [5.23, 2.88, 21.33], [3.14, 8.61, 21.33], [3.14, 2.48, 21.33], [1.22, 11.11, 21.33], [5.06, 4.98, 21.33], [0.86, 6.93, 21.33], [5.41, 0.8, 21.33], [4.15, 11.08, 22.9], [2.19, 5.01, 23.05], [6.26, 11.83, 23.04], [0.02, 5.75, 23.08], [4.22, 8.97, 23.16], [2.11, 2.9, 23.19], [0.04, 9.29, 23.2], [0.02, 3.2, 23.12], [4.28, 6.9, 23.3], [2.0, 0.78, 23.38], [5.04, 0.75, 24.81], [1.13, 6.92, 24.87], [3.23, 5.88, 24.96], [3.14, 11.73, 24.74], [5.23, 2.91, 24.92], [1.14, 8.98, 25.07], [3.16, 3.35, 25.0], [3.16, 9.47, 24.91], [5.35, 5.0, 25.1], [0.88, 11.06, 25.08], [0.29, 0.41, 26.39], [6.24, 6.2, 26.67], [4.38, 8.95, 27.54], [2.38, 3.08, 26.98], [0.93, 8.25, 27.33], [0.52, 2.54, 26.23], [5.3, 12.15, 28.0], [2.03, 5.35, 27.26], [4.32, 7.19, 26.47], [2.48, 0.22, 26.81], [1.15, 5.1, 41.27], [5.75, 5.8, 40.54], [3.91, 4.92, 40.09], [2.05, 5.53, 39.45], [0.13, 4.6, 38.89], [4.51, 5.2, 38.09], [2.66, 4.3, 37.75], [5.8, 7.36, 36.86], [5.16, 3.99, 36.43], [3.26, 4.6, 35.58], [0.12, 6.13, 35.16], [4.53, 6.74, 34.29], [3.9, 3.4, 33.87], [0.77, 6.45, 32.99], [5.16, 5.55, 32.63], [3.31, 6.16, 31.67], [1.45, 5.26, 31.35], [5.9, 5.9, 30.37], [4.02, 4.98, 30.07], [2.04, 5.4, 29.17], [2.4, 2.65, 41.27], [0.73, 3.34, 40.54], [5.16, 2.46, 40.09], [3.3, 3.07, 39.45], [1.39, 2.15, 38.89], [5.77, 2.75, 38.09], [3.91, 1.84, 37.75], [0.78, 4.91, 36.86], [0.14, 1.54, 36.43], [4.52, 2.14, 35.58], [1.38, 3.68, 35.16], [5.79, 4.3, 34.31], [5.15, 0.93, 33.9], [2.02, 4.01, 33.04], [0.14, 3.1, 32.64], [4.58, 3.74, 31.74], [2.71, 2.79, 31.45], [0.86, 3.43, 30.5], [5.32, 2.55, 30.21], [3.43, 2.71, 29.36], [3.66, 0.19, 41.27], [1.98, 0.89, 40.54], [0.14, 0.01, 40.09], [4.56, 0.62, 39.45], [2.64, 11.96, 38.89], [0.75, 0.3, 38.09], [5.17, 11.65, 37.75], [2.04, 2.46, 36.86], [1.39, 11.35, 36.43], [5.77, 11.95, 35.58], [2.63, 1.23, 35.16], [0.76, 1.85, 34.32], [0.12, 10.72, 33.9], [3.27, 1.54, 33.09], [1.38, 0.61, 32.7], [5.79, 1.23, 31.76], [3.92, 0.32, 31.5], [2.05, 0.94, 30.59], [0.27, 0.02, 30.28], [3.47, 0.37, 28.37], [4.91, 10.0, 41.27], [3.24, 10.7, 40.54], [1.4, 9.82, 40.09], [5.81, 10.43, 39.45], [3.9, 9.5, 38.89], [2.0, 10.11, 38.09], [0.15, 9.2, 37.75], [3.29, 0.0, 36.86], [2.65, 8.9, 36.43], [0.75, 9.5, 35.58], [3.89, 11.04, 35.16], [2.01, 11.64, 34.33], [1.39, 8.28, 33.87], [4.52, 11.33, 33.06], [2.64, 10.42, 32.68], [0.78, 11.02, 31.8], [5.17, 10.13, 31.39], [3.33, 10.81, 30.44], [1.47, 9.9, 30.12], [5.6, 10.7, 29.31], [6.17, 7.55, 41.27], [4.49, 8.25, 40.54], [2.65, 7.37, 40.09], [0.79, 7.98, 39.45], [5.15, 7.05, 38.89], [3.26, 7.65, 38.09], [1.4, 6.75, 37.75], [4.55, 9.81, 36.86], [3.9, 6.44, 36.43], [2.01, 7.05, 35.58], [5.14, 8.58, 35.16], [3.28, 9.19, 34.3], [2.64, 5.85, 33.87], [5.78, 8.88, 33.04], [3.9, 7.98, 32.59], [2.05, 8.61, 31.7], [0.17, 7.71, 31.34], [4.59, 8.32, 30.47], [2.72, 7.42, 30.05], [0.74, 8.14, 29.19]], "relaxed_positions_A": [[1.05, 11.01, 6.73], [5.23, 4.88, 6.73], [3.15, 11.76, 7.04], [3.13, 5.63, 7.04], [1.31, 9.0, 6.95], [4.97, 2.86, 6.95], [3.36, 9.47, 6.8], [2.92, 3.33, 6.8], [1.33, 6.98, 6.99], [4.95, 0.85, 6.99], [2.01, 0.74, 8.48], [4.27, 6.88, 8.48], [6.27, 5.75, 8.59], [0.01, 11.88, 8.59], [2.02, 2.84, 8.6], [4.25, 8.97, 8.6], [6.24, 3.19, 8.66], [0.04, 9.32, 8.66], [2.15, 4.98, 8.86], [4.13, 11.11, 8.86], [3.14, 0.08, 10.49], [3.13, 6.21, 10.49], [1.07, 9.02, 10.47], [5.21, 2.88, 10.47], [3.18, 8.62, 10.43], [3.1, 2.49, 10.43], [1.22, 11.11, 10.44], [5.06, 4.98, 10.44], [0.87, 6.94, 10.46], [5.41, 0.81, 10.46], [4.1, 11.11, 12.12], [2.18, 4.98, 12.12], [6.28, 11.89, 12.27], [6.28, 5.76, 12.27], [4.18, 9.01, 12.27], [2.09, 2.88, 12.27], [6.28, 9.36, 12.27], [6.28, 3.23, 12.27], [4.28, 6.93, 12.43], [2.0, 0.8, 12.43], [5.14, 0.8, 13.92], [1.14, 6.93, 13.92], [3.14, 5.76, 14.08], [3.14, 11.89, 14.08], [5.23, 2.88, 14.08], [1.05, 9.01, 14.08], [3.14, 3.23, 14.08], [3.14, 9.36, 14.08], [5.32, 4.98, 14.23], [0.96, 11.11, 14.23], [6.28, 0.06, 15.89], [6.28, 6.19, 15.89], [4.18, 9.01, 15.89], [2.09, 2.88, 15.89], [6.28, 8.61, 15.89], [6.28, 2.48, 15.89], [4.36, 11.11, 15.89], [1.92, 4.98, 15.89], [4.0, 6.93, 15.89], [2.28, 0.8, 15.89], [0.96, 11.11, 17.55], [5.32, 4.98, 17.55], [3.14, 11.89, 17.7], [3.14, 5.76, 17.7], [1.05, 9.01, 17.7], [5.23, 2.88, 17.7], [3.14, 9.36, 17.7], [3.14, 3.23, 17.7], [1.14, 6.93, 17.86], [5.14, 0.8, 17.86], [2.0, 0.8, 19.36], [4.28, 6.93, 19.36], [0.0, 5.76, 19.52], [0.0, 11.89, 19.52], [2.09, 2.88, 19.51], [4.18, 9.01, 19.51], [0.0, 3.23, 19.52], [0.0, 9.36, 19.52], [2.18, 4.98, 19.67], [4.1, 11.11, 19.67], [3.14, 0.06, 21.33], [3.14, 6.19, 21.33], [1.05, 9.01, 21.33], [5.23, 2.88, 21.33], [3.14, 8.61, 21.33], [3.14, 2.48, 21.33], [1.22, 11.11, 21.33], [5.06, 4.98, 21.33], [0.86, 6.93, 21.33], [5.41, 0.8, 21.33], [4.15, 11.06, 22.87], [2.18, 5.01, 23.02], [6.27, 11.83, 23.06], [0.02, 5.75, 23.11], [4.22, 8.95, 23.19], [2.1, 2.91, 23.21], [0.04, 9.29, 23.19], [0.0, 3.21, 23.12], [4.27, 6.89, 23.28], [2.02, 0.78, 23.33], [5.07, 0.73, 24.78], [1.13, 6.91, 24.86], [3.22, 5.89, 24.99], [3.16, 11.73, 24.73], [5.23, 2.9, 24.94], [1.11, 8.99, 25.12], [3.17, 3.37, 24.98], [3.16, 9.45, 24.95], [5.35, 4.99, 25.1], [0.95, 11.09, 25.0], [0.34, 0.38, 26.39], [6.24, 6.18, 26.69], [4.46, 9.09, 27.24], [2.38, 3.09, 26.96], [0.8, 8.27, 27.28], [0.59, 2.5, 26.14], [5.37, 12.38, 28.03], [2.04, 5.37, 27.25], [4.33, 7.18, 26.45], [2.53, 0.2, 26.77], [1.17, 5.1, 41.28], [5.77, 5.8, 40.54], [3.93, 4.92, 40.09], [2.07, 5.53, 39.46], [0.15, 4.6, 38.89], [4.53, 5.2, 38.09], [2.68, 4.3, 37.75], [5.82, 7.36, 36.86], [5.18, 3.99, 36.43], [3.29, 4.6, 35.58], [0.14, 6.13, 35.16], [4.55, 6.76, 34.27], [3.91, 3.41, 33.85], [0.77, 6.47, 32.95], [5.16, 5.58, 32.57], [3.32, 6.18, 31.66], [1.45, 5.27, 31.26], [5.9, 5.91, 30.38], [4.04, 4.99, 30.08], [2.1, 5.35, 29.18], [2.42, 2.65, 41.28], [0.75, 3.34, 40.54], [5.18, 2.47, 40.09], [3.33, 3.08, 39.46], [1.41, 2.15, 38.89], [5.79, 2.75, 38.09], [3.93, 1.84, 37.75], [0.8, 4.91, 36.86], [0.16, 1.54, 36.43], [4.54, 2.15, 35.58], [1.4, 3.68, 35.16], [5.82, 4.31, 34.28], [5.15, 0.94, 33.87], [2.01, 4.03, 33.03], [0.14, 3.12, 32.57], [4.59, 3.75, 31.72], [2.68, 2.81, 31.42], [0.84, 3.44, 30.5], [5.3, 2.54, 30.2], [3.42, 2.74, 29.35], [3.68, 0.2, 41.28], [2.0, 0.89, 40.54], [0.16, 0.01, 40.09], [4.58, 0.62, 39.46], [2.66, 11.96, 38.89], [0.77, 0.3, 38.09], [5.19, 11.65, 37.75], [2.06, 2.46, 36.86], [1.41, 11.35, 36.43], [5.8, 11.96, 35.58], [2.65, 1.23, 35.16], [0.77, 1.86, 34.31], [0.13, 10.73, 33.87], [3.26, 1.55, 33.08], [1.38, 0.63, 32.65], [5.79, 1.26, 31.74], [3.92, 0.34, 31.5], [2.07, 0.98, 30.55], [0.25, 0.03, 30.29], [3.49, 0.41, 28.34], [4.93, 10.01, 41.28], [3.26, 10.7, 40.54], [1.42, 9.82, 40.09], [5.84, 10.43, 39.46], [3.92, 9.51, 38.89], [2.02, 10.11, 38.09], [0.17, 9.2, 37.75], [3.31, 0.01, 36.86], [2.67, 8.9, 36.43], [0.78, 9.5, 35.58], [3.91, 11.04, 35.16], [2.04, 11.65, 34.3], [1.39, 8.29, 33.84], [4.51, 11.34, 33.06], [2.65, 10.42, 32.59], [0.8, 11.04, 31.77], [5.18, 10.14, 31.35], [3.35, 10.83, 30.48], [1.52, 9.91, 30.13], [5.52, 10.81, 29.25], [6.19, 7.55, 41.28], [4.51, 8.25, 40.54], [2.67, 7.37, 40.09], [0.82, 7.98, 39.46], [5.17, 7.05, 38.89], [3.28, 7.66, 38.09], [1.42, 6.75, 37.75], [4.57, 9.82, 36.86], [3.92, 6.45, 36.43], [2.03, 7.05, 35.58], [5.16, 8.59, 35.16], [3.3, 9.18, 34.27], [2.64, 5.87, 33.83], [5.77, 8.88, 33.01], [3.9, 8.0, 32.52], [2.08, 8.61, 31.65], [0.18, 7.73, 31.25], [4.62, 8.32, 30.39], [2.75, 7.41, 30.01], [0.64, 8.32, 29.17]], "largest_force_eV_per_A": 0.058}, "notes_on_the_results": {"warnings": ["The Fermi level has reached r²SCAN's own conduction band, whose carriers hold it back, so the barriers are less sure. The edges are read just behind the relaxed atoms.", "The joined cell has rearranged, moving an atom of O in YInO₃ by 2.1 Å and an atom of W in WN by 1.3 Å, and another search could end elsewhere.", "The crystals have begun to react or mix, and the values include that. These atoms have lost at least half of their shortest bonds to their own crystal, and are bonded to the other: 1 In of YInO₃ (from O to W), 1 O of YInO₃ (from Y to W) and 1 W of WN (from N to O)."]}, "run_times": ["structure search with the learned potential PET-MAD and D3 (220 atoms): 700 s on 16 vCPUs (Intel Xeon).", "r²SCAN+rVV10 potentials and edges of a bulk crystal in our DFT code (30 atoms): 14 s on 16 vCPUs (Intel Xeon).", "HSE06 band edges of a bulk crystal in our DFT code (30 atoms): 16 s on 60 vCPUs (AMD EPYC).", "r²SCAN+rVV10 relaxation of a slab in our DFT code, 7 runs (100 to 220 atoms): 130 to 2,717 s each on 16 vCPUs (AMD EPYC, Intel Xeon).", "r²SCAN+rVV10 single point of a slab in our DFT code, 3 runs (220 atoms): 301 to 585 s each on 60 vCPUs (AMD EPYC, Intel Xeon).", "r²SCAN+rVV10 single point of a slab in our DFT code, 4 runs (100 to 120 atoms): 200 to 239 s each on 16 vCPUs (Intel Xeon)."]}